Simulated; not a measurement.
{"property": "energy of slip along a plane", "host": "RuGa", "host_structure": "B2", "slip": "slip by 1/2[1 -1 1] on (1 1 0)", "series": ["The slip by 1/2[1 -1 1] on (1 1 0) in B2 crystals", "Slip in B2 RuGa"], "definition": "It's the generalised stacking-fault energy: the excess over the perfect crystal, for each unit of area, as the crystal above a plane slips on that below. Its highest value is the unstable fault energy, and isn't a dislocation's Peierls barrier. On the straight path the atoms and the cell relax only along the normal. On the free path they also relax sideways, at right angles to the vector. No atom relaxes along the vector, and the plane keeps its smallest cell, so a lower route may exist.", "method": "r²SCAN, with plane waves and PAW, in a leaning periodic cell of 20 atoms with no vacuum, and one slip plane in its 21 Å. The learned potential PET-MAD mapped 99 shifts, up to 0.9 Å to either side of the straight path. Its lowest route gave the free path's starts. The plane waves faded out smoothly about a cutoff of 450 eV, with Gaussian smearing of 0.2 eV, and energies are taken to zero width. It was relaxed on 11×8×2 k-points, and its energy is on 19×13×2. The DFT code's search for lower electronic states ran on each final structure, and included magnetic ones. PBEsol, RPBE and LDA repeated the highest points and the end as single points on r²SCAN's structures, at 360, 360 and 360 eV. The structures were scaled by 0.997 for PBEsol, 1.017 for RPBE and 0.989 for LDA, which brings the pure host to that functional's own volume. There is no spin–orbit coupling, and no vibration or temperature. Neighbours are listed out to 3.17 Å, or to 1.22 times the nearest one's distance if that is more.", "known_errors": "The energy of slip hasn't been checked against measurements. Cells half as long again moved six curves' tops by 0.3% on average. A search on a wider grid, with about four times the points, found no lower unbroken path for any of 20 curves drawn at random.", "doubts": ["Some of these results are doubtful; see the notes after them."], "geometry_r2SCAN": {"vector_in_the_printed_cells_ang": [-1.499, -2.12, 0.0], "its_length_ang": 2.597, "gap_between_the_atomic_planes_ang": 2.12}, "straight_path": {"highest_energy_mJ_per_m2": {"r2SCAN": 845, "PBEsol": 832, "RPBE": 702, "LDA": 858}, "agreement": "The methods agree on the sign. They span 156, or 19% of their mean size.", "its_share_of_the_vector": 0.5, "steepest_slope_r2SCAN_GPa": 10.33, "curve_r2SCAN": {"share_of_the_vector": [0.1, 0.2, 0.3, 0.4, 0.5, 0.6, 0.7, 0.8, 0.9, 1.0], "energy_mJ_per_m2": [102, 343, 594, 768, 845, 799, 703, 648, 642, 648], "restoring_stress_GPa": [7.39, 10.33, 8.76, 5.18, 0.42, -2.89, -3.11, -0.99, 0.07, 0.0], "expansion_along_the_normal_ang": [0.02, 0.06, 0.11, 0.15, 0.17, 0.18, 0.18, 0.18, 0.19, 0.19], "largest_moment_muB": [0.0, 0.0, 0.22, 0.29, 0.0, 0.0, 0.0, 0.0, 0.0, 0.0], "shortest_distance_across_the_plane_ang": ["Ga–Ru 2.54", "Ru–Ga 2.54", "Ru–Ga 2.57", "Ga–Ru 2.60", "Ru–Ru 2.56", "Ru–Ru 2.50", "Ru–Ru 2.48", "Ru–Ru 2.50", "Ru–Ru 2.56", "Ru–Ru 2.64"]}, "at_the_highest_point_r2SCAN": {"on_the_coarser_mesh_mJ_per_m2": 864, "nearest_inequivalent_atoms": [{"element": "Ru", "height_ang": -3.22, "neighbours_ang": "2 Ga at 2.558, 6 Ga at 2.598, 2 Ru at 2.992, 2 Ru at 2.999, 2 Ru at 3.032", "bader_charge_e": -0.57}, {"element": "Ga", "height_ang": -3.22, "neighbours_ang": "6 Ru at 2.596, 2 Ru at 2.630, 2 Ga at 2.961, 2 Ga at 2.999, 2 Ga at 3.005", "bader_charge_e": 0.54}, {"element": "Ga", "height_ang": -1.15, "neighbours_ang": "2 Ru at 2.558, 4 Ru at 2.599, 1 Ru at 2.639, 1 Ga at 2.722, 2 Ga at 2.961, 2 Ga at 2.999", "bader_charge_e": 0.47}, {"element": "Ru", "height_ang": -1.05, "neighbours_ang": "1 Ru at 2.558, 4 Ga at 2.599, 2 Ga at 2.630, 1 Ga at 2.639, 2 Ru at 2.999, 2 Ru at 3.032", "bader_charge_e": -0.44}, {"element": "Ru", "height_ang": 1.15, "neighbours_ang": "1 Ru at 2.558, 4 Ga at 2.599, 2 Ga at 2.630, 1 Ga at 2.639, 2 Ru at 2.999, 2 Ru at 3.032", "bader_charge_e": -0.44}, {"element": "Ga", "height_ang": 3.31, "neighbours_ang": "6 Ru at 2.596, 2 Ru at 2.630, 2 Ga at 2.961, 2 Ga at 2.999, 2 Ga at 3.005", "bader_charge_e": 0.54}], "cell_ang": [[2.999, 0.0, 0.0], [0.0, 4.241, 0.0], [-0.75, -1.06, 21.375]], "atoms_ang": ["Ru 0.000 2.120 1.044", "Ga 1.499 0.000 1.042", "Ru 0.000 0.000 3.161", "Ga 1.499 2.120 3.166", "Ru 0.000 2.120 5.290", "Ga 1.499 0.000 5.279", "Ru 0.000 0.000 7.402", "Ga 1.499 2.120 7.408", "Ru 0.000 2.120 9.569", "Ga 1.499 0.000 9.474", "Ru 2.249 3.181 11.772", "Ga 0.750 1.060 11.866", "Ru 2.249 1.060 13.939", "Ga 0.750 3.181 13.933", "Ru 2.249 3.181 16.050", "Ga 0.750 1.060 16.062", "Ru 2.249 1.060 18.180", "Ga 0.750 3.181 18.174", "Ru 2.249 3.181 20.297", "Ga 0.750 1.060 20.299"]}}, "free_path": {"highest_energy_mJ_per_m2": {"r2SCAN": 672, "PBEsol": 702, "RPBE": 578, "LDA": 708}, "agreement": "The methods agree on the sign. They span 130, or 20% of their mean size.", "its_share_of_the_vector": 0.4, "curve_r2SCAN": {"share_of_the_vector": [0.1, 0.2, 0.3, 0.4, 0.5, 0.6, 0.7, 0.8, 0.9, 1.0], "energy_mJ_per_m2": [94.3, 333, 589, 672, 618, 506, 385, 372, 523, 645], "restoring_stress_GPa": [7.05, 10.48, 7.51, 0.38, -2.97, -4.92, -3.37, 2.98, 7.26, -0.01], "expansion_along_the_normal_ang": [0.01, 0.05, 0.12, 0.2, 0.22, 0.19, 0.16, 0.15, 0.17, 0.19], "move_to_the_side_ang": [0.04, 0.02, -0.13, -0.4, -0.48, -0.43, -0.42, -0.43, -0.34, 0.0], "shortest_distance_across_the_plane_ang": ["Ru–Ga 2.56", "Ru–Ga 2.56", "Ga–Ru 2.53", "Ga–Ru 2.49", "Ga–Ru 2.49", "Ga–Ru 2.52", "Ru–Ga 2.57", "Ru–Ru 2.64", "Ru–Ru 2.58", "Ru–Ru 2.64"]}, "at_the_highest_point_r2SCAN": {"on_the_coarser_mesh_mJ_per_m2": 689, "nearest_inequivalent_atoms": [{"element": "Ru", "height_ang": -3.24, "neighbours_ang": "1 Ga at 2.547, 1 Ga at 2.557, 3 Ga at 2.594, 3 Ga at 2.598, 1 Ru at 2.968, 1 Ru at 2.974, 2 Ru at 2.999, 1 Ru at 3.040, 1 Ru at 3.066", "bader_charge_e": -0.57}, {"element": "Ga", "height_ang": -3.19, "neighbours_ang": "4 Ru at 2.597, 1 Ru at 2.600, 2 Ru at 2.607, 1 Ru at 2.634, 1 Ga at 2.922, 1 Ga at 2.932, 2 Ga at 2.999, 1 Ga at 3.026, 1 Ga at 3.032", "bader_charge_e": 0.55}, {"element": "Ga", "height_ang": -1.17, "neighbours_ang": "1 Ru at 2.488, 1 Ru at 2.547, 2 Ru at 2.559, 2 Ru at 2.601, 1 Ru at 2.640, 1 Ga at 2.922, 1 Ga at 2.932, 2 Ga at 2.999, 1 Ga at 3.037", "bader_charge_e": 0.47}, {"element": "Ru", "height_ang": -1.04, "neighbours_ang": "1 Ga at 2.488, 1 Ga at 2.561, 2 Ga at 2.601, 1 Ga at 2.607, 1 Ga at 2.634, 1 Ga at 2.640, 1 Ru at 2.873, 2 Ru at 2.999, 1 Ru at 3.040, 1 Ru at 3.066", "bader_charge_e": -0.45}, {"element": "Ru", "height_ang": 1.17, "neighbours_ang": "1 Ga at 2.488, 1 Ga at 2.562, 2 Ga at 2.601, 1 Ga at 2.607, 2 Ga at 2.637, 1 Ru at 2.873, 2 Ru at 2.999, 1 Ru at 3.041, 1 Ru at 3.066", "bader_charge_e": -0.45}, {"element": "Ga", "height_ang": 1.31, "neighbours_ang": "1 Ru at 2.488, 1 Ru at 2.547, 1 Ru at 2.556, 1 Ru at 2.562, 2 Ru at 2.601, 1 Ru at 2.639, 1 Ga at 2.922, 1 Ga at 2.932, 2 Ga at 2.999, 1 Ga at 3.037", "bader_charge_e": 0.47}], "cell_ang": [[2.999, 0.0, 0.0], [0.0, 4.241, 0.0], [-0.924, -0.619, 21.41]], "atoms_ang": ["Ru 0.001 2.120 1.023", "Ga 1.500 0.000 1.008", "Ru 0.002 -0.002 3.126", "Ga 1.500 2.120 3.149", "Ru -0.003 2.123 5.274", "Ga 1.498 0.001 5.240", "Ru 0.002 -0.001 7.356", "Ga 1.504 2.117 7.403", "Ru 0.028 2.101 9.552", "Ga 1.493 0.004 9.420", "Ru 2.046 3.642 11.770", "Ga 0.580 1.498 11.902", "Ru 2.072 1.503 13.967", "Ga 0.571 3.625 13.920", "Ru 2.078 3.620 16.048", "Ga 0.576 1.501 16.082", "Ru 2.072 1.504 18.197", "Ga 0.574 3.623 18.173", "Ru 2.073 3.623 20.300", "Ga 0.575 1.502 20.315"]}}, "energy_at_the_straight_path's_end_mJ_per_m2": {"r2SCAN": 648, "PBEsol": 636, "RPBE": 542, "LDA": 677}, "perfect_crystal_r2SCAN": {"space_group": "Pm-3m (221)", "unstrained_cell_to_which_the_indices_refer": {"a_ang": 2.999, "b_ang": 2.999, "c_ang": 2.999, "alpha": 90.0, "beta": 90.0, "gamma": 90.0}, "bulk_modulus_at_fixed_shape_and_sites_GPa": 225, "atoms": [{"element": "Ru", "neighbours_ang": "8 Ga at 2.597, 6 Ru at 2.999", "bader_charge_e": -0.55}, {"element": "Ga", "neighbours_ang": "8 Ru at 2.597, 6 Ga at 2.999", "bader_charge_e": 0.55}]}, "notes_on_the_results": {"doubts": ["For 1 of the structures r²SCAN's search found a state with moments on most atoms of an element, of up to 0.2 μB, and up to 0.0 meV an atom lower. The host isn't a magnet, so that was taken as the functional's error, and the state without spin is given. Other structures kept more local moments, so their energies may be too low against these.", "r²SCAN gave atoms moments of up to 0.29 μB, though the host isn't a magnet. It tends to overstate metals' magnetism."]}, "run_times": ["r²SCAN relaxation of the perfect crystal, in the DFT code (2 atoms): 16 s on 8 vCPUs (AMD EPYC).", "a search of paths of slip on the learned potential PET-MAD (12 atoms): 29 s on 16 vCPUs (AMD EPYC).", "r²SCAN single points of the perfect crystal, in the DFT code (20 atoms): 323 s on 8 vCPUs (Intel Xeon).", "r²SCAN relaxations and single points along a slip, in the DFT code, 3 runs (20 atoms): 586 to 4,788 s each on 16 vCPUs (AMD EPYC 9R45, Intel Xeon 6975P-C).", "PBEsol search for the perfect crystal's volume, in the DFT code (2 atoms): 5 s on 8 vCPUs (AMD EPYC).", "PBEsol single points on r²SCAN's structures, in the DFT code (20 atoms): 499 s on 16 vCPUs (Intel Xeon).", "RPBE search for the perfect crystal's volume, in the DFT code (2 atoms): 6 s on 8 vCPUs (AMD EPYC).", "RPBE single points on r²SCAN's structures, in the DFT code (20 atoms): 1,079 s on 16 vCPUs (Intel Xeon).", "LDA search for the perfect crystal's volume, in the DFT code (2 atoms): 4 s on 8 vCPUs (AMD EPYC).", "LDA single points on r²SCAN's structures, in the DFT code (20 atoms): 330 s on 16 vCPUs (Intel Xeon 6975P-C)."]}